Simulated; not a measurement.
{"material": "P4₂/mnm TiO₂(110) on P4₂/m PdS(110)", "family": "junctions of semiconductors and insulators", "design": {"substrate": "PdS", "film": "TiO2", "fit": 1}, "method": "One abrupt interface between two stoichiometric slabs in vacuum, at 0 K, with the film strained to the substrate. Indices are on the axes of each space group's standard setting. Each crystal was relaxed beforehand in r²SCAN+rVV10 in VASP. The learned potential PET-MAD ranked its faces and endings, and with D3 chose the arrangement, and but for magnetic metals and some other magnets set the film's thinning and inner displacements and each slab's far face, which DFT holds as they are. r²SCAN+rVV10 in our DFT code (PAW, 480 eV, dipole correction) relaxed up to 6 Å on each side of the interface, and the same atoms of each slab alone, for up to three pairs of endings. The values are those of the pair with the highest work of separation less the cost of its two cuts, which is the potential's less what the bare slabs gain in DFT. Band edges are those of the unstrained bulk crystals in HSE06, plus any spin–orbit shift from r²SCAN in VASP, lined up by the atoms' potentials in each slab's middle, and followed to the interface along any field there.", "check_against_measurements": {"summary": "The valence offsets were compared with published measurements on 103 pairs, whatever face was measured, and the conduction offsets on 40, many of them derived from measured gaps. They were 0.91 and 0.93 eV off (root mean square). Half of the valence offsets were within 0.38 eV, but 19 missed by over 1 eV, and the worst by 3.9 eV. Sorted afterwards, those with a face that is said to be made neutral by a partly filled plane, or with a warning of a field, did no better than predicting no change, and those with a gap of over 6 eV were about 1.2 eV off. The work and the dipole are unchecked. About a fifth of the library was added after this comparison: most of its magnets, ordered alloys and semimetals, every crystal of over 24 atoms, and those with Pr, Nd or a noble gas.", "properties": {"valence offset": {"bar": "missed, with a mean error in a change of 0.92 eV, against a bar of 0.35 and 1.76 for predicting no change", "least_change_taken_as_resolved": "0.95 eV"}, "conduction offset": {"bar": "missed, with a mean error in a change of 0.70 eV, against a bar of 0.35 and 1.42 for predicting no change", "least_change_taken_as_resolved": "0.95 eV"}}}, "warnings": ["Nothing tests how far the two crystals would react in time, or whether this interface could be grown. Other faces, endings or oxygen contents can give very different values."], "caution": "Some of these results are doubtful; see the notes after them.", "substrate": {"formula": "PdS", "space_group": "P4_2/m", "lattice_lengths_A": [6.448, 6.448, 6.615], "face": "(110)", "cells_in_the_ending": 1, "outer_planes_before_relaxing": "PdS₂, Pd₂ at 1.2 Å, S₂ at 1.8 Å, Pd₂ at 2.3 Å (the cut goes through a plane of Pd₂S₄, and leaves it partly filled, with PdS₂)", "on_the_relaxed_bare_face": "each element's outermost atom lies at a depth of 0.0 Å for S and 0.4 Å for Pd", "hse06_gap_eV": 0.88, "r2scan_rvv10_gap_without_spin_orbit_coupling_eV": 0.17, "spin_orbit_coupling_included": true, "bare_ionisation_energy_eV": 6.85, "bare_electron_affinity_eV": 5.97}, "film": {"formula": "TiO2", "space_group": "P4_2/mnm", "lattice_lengths_A": [4.587, 4.587, 2.957], "face": "(110)", "cells_in_the_ending": 1, "outer_planes_before_relaxing": "O, Ti₂O₂ at 1.3 Å, O at 2.5 Å", "on_the_relaxed_bare_face": "each element's outermost atom lies at a depth of 0.0 Å for O and 1.0 Å for Ti", "note": "The lattice lengths are the unstrained crystal's, and the bare levels the strained film's.", "hse06_gap_eV": 3.37, "r2scan_rvv10_gap_without_spin_orbit_coupling_eV": 2.21, "spin_orbit_coupling_included": false, "bare_ionisation_energy_eV": 8.12, "bare_electron_affinity_eV": 4.75}, "fit": "3 cells of TiO₂(110) on 1 of PdS(110), with [1-10] along [001], in 60.3 Å² and 188 atoms; the film is strained by +2.8% and +2.0% in the plane and −0.9% along its normal", "values": {"valence_offset_eV": -2.2, "conduction_offset_eV": 0.29, "work_of_separation_J_per_m2": 0.36, "shortest_distance_across_A": 1.63, "interface_dipole_eV": -0.93, "alignment": "straddling (type I), with the lower conduction edge in PdS and the higher valence edge in PdS"}, "standard_errors": {}, "definitions": {"valence_offset_eV": "The film's valence edge less the substrate's.", "conduction_offset_eV": "The film's conduction edge less the substrate's.", "work_of_separation_J_per_m2": "The energy to part the interface into two relaxed slabs, with the film still strained.", "shortest_distance_across_A": "The shortest distance between an atom of the substrate and one of the film.", "interface_dipole_eV": "How far joining raises the film's levels against the substrate's, from where a common vacuum level puts them."}, "search": ["the learned potential PET-MAD, with D3's dispersion, relaxed 32 placings, and has a work of separation of 0.57 J/m² for this one", "PdS ends, before relaxing and in one cell of its face, in PdS₂, Pd₂ at 1.2 Å, S₂ at 1.8 Å, Pd₂ at 2.3 Å (the cut goes through a plane of Pd₂S₄, and leaves it partly filled, with PdS₂)", "TiO₂ ends, before relaxing and in one cell of its face, in O, Ti₂O₂ at 1.3 Å, O at 2.5 Å"], "other_endings": [], "bonding": "shortest distance across 1.63 Å (O–S, the film's atom first); contacts within 1.17 times their covalent radii and 0.7 Å of both atoms' shortest: O–S 1.7 per nm² at 1.63 Å, Ti–S 1.7 per nm² at 2.50 Å", "structure": {"cell_A": [[6.615, 0.0, 0.0], [0.0, 9.119, 0.0], [0.0, 0.0, 56.0]], "symbols": "Pd S S Pd Pd S S Pd Pd S S Pd Pd S S Pd Pd S S Pd Pd S S Pd Pd S S Pd Pd S S Pd Pd S S Pd Pd S S Pd Pd S S Pd Pd S S Pd Pd S S Pd Pd S S Pd Pd S S Pd Pd S S Pd Pd S S Pd Pd S S Pd Pd S S Pd Pd S S Pd O Ti Ti O O O O Ti Ti O O O O Ti Ti O O O O Ti Ti O O O O Ti Ti O O O O Ti Ti O O O O Ti Ti O O O O Ti Ti O O O O Ti Ti O O O O Ti Ti O O O O Ti Ti O O O O Ti Ti O O O O Ti Ti O O O O Ti Ti O O O O Ti Ti O O O O Ti Ti O O O O Ti Ti O O O O Ti Ti O O O", "substrate_atoms": 80, "positions_from_the_learned_potential_A": [[6.62, 6.39, 7.68], [5.04, 5.09, 6.66], [1.57, 5.09, 6.65], [6.61, 3.59, 7.7], [3.31, 5.82, 8.03], [1.78, 2.26, 8.29], [4.83, 2.26, 8.29], [5.06, 0.11, 9.01], [1.55, 0.11, 9.0], [4.91, 6.94, 9.39], [1.7, 6.94, 9.39], [3.31, 3.32, 9.74], [6.61, 5.56, 10.28], [1.55, 4.03, 11.16], [5.07, 4.03, 11.16], [6.61, 2.31, 11.17], [3.31, 6.83, 11.16], [5.11, 0.57, 11.24], [1.5, 0.57, 11.24], [0.0, 8.16, 12.21], [3.31, 1.25, 12.49], [1.79, 6.84, 12.93], [4.82, 6.84, 12.93], [4.96, 4.56, 13.46], [1.65, 4.56, 13.46], [4.82, 2.27, 13.98], [1.79, 2.27, 13.98], [3.31, 7.87, 14.42], [0.0, 0.96, 14.7], [1.52, 8.6, 15.73], [5.1, 8.6, 15.73], [0.0, 6.84, 15.74], [3.31, 2.28, 15.74], [5.1, 5.08, 15.74], [1.52, 5.08, 15.74], [0.0, 3.6, 16.77], [3.31, 5.81, 17.05], [1.79, 2.28, 17.49], [4.82, 2.28, 17.49], [4.96, 0.0, 18.01], [1.65, 0.0, 18.01], [4.82, 6.83, 18.54], [1.79, 6.83, 18.54], [3.31, 3.31, 18.98], [0.0, 5.52, 19.26], [1.52, 4.04, 20.29], [5.1, 4.04, 20.29], [0.0, 2.28, 20.29], [3.31, 6.84, 20.29], [5.1, 0.52, 20.3], [1.52, 0.52, 20.3], [0.0, 8.16, 21.33], [3.31, 1.25, 21.61], [1.79, 6.84, 22.05], [4.82, 6.84, 22.05], [4.96, 4.56, 22.57], [1.65, 4.56, 22.57], [4.82, 2.27, 23.09], [1.79, 2.27, 23.09], [3.31, 7.87, 23.54], [6.61, 0.95, 23.78], [1.5, 8.57, 24.79], [5.11, 8.58, 24.79], [6.61, 6.82, 24.84], [3.31, 2.28, 24.86], [5.09, 5.07, 24.87], [1.51, 5.06, 24.85], [6.61, 3.59, 25.91], [3.29, 5.84, 26.14], [1.75, 2.2, 26.6], [4.86, 2.22, 26.62], [4.98, 9.1, 27.04], [1.59, 9.08, 27.04], [4.83, 6.89, 27.68], [1.66, 6.83, 27.59], [3.28, 3.05, 28.13], [6.53, 5.45, 28.37], [1.64, 4.23, 29.29], [4.85, 4.19, 29.53], [3.23, 5.84, 28.97], [4.75, 7.03, 49.35], [1.43, 7.02, 47.96], [4.72, 8.57, 48.32], [0.21, 8.54, 48.24], [2.67, 8.54, 48.26], [4.73, 7.0, 46.85], [1.46, 7.01, 46.17], [4.91, 7.03, 45.01], [1.64, 8.53, 44.82], [3.43, 8.52, 44.91], [6.06, 8.53, 44.93], [1.45, 7.01, 43.67], [4.76, 7.01, 42.97], [1.54, 7.11, 41.71], [4.88, 8.56, 41.71], [0.15, 8.5, 41.72], [2.71, 8.54, 41.71], [4.76, 7.01, 40.46], [1.45, 7.01, 39.75], [4.84, 7.11, 38.49], [1.58, 8.56, 38.49], [3.45, 8.5, 38.5], [6.02, 8.54, 38.49], [1.45, 7.01, 37.24], [4.76, 7.01, 36.54], [1.58, 7.06, 35.33], [4.93, 8.53, 35.45], [0.15, 8.52, 35.32], [2.74, 8.54, 35.3], [4.76, 7.04, 34.05], [1.41, 7.04, 33.37], [4.69, 7.01, 32.27], [1.35, 8.5, 31.86], [3.49, 8.51, 31.96], [5.97, 8.52, 31.92], [1.42, 6.95, 30.89], [4.75, 0.95, 49.35], [1.43, 0.95, 47.96], [4.72, 2.5, 48.32], [0.21, 2.46, 48.24], [2.67, 2.46, 48.26], [4.73, 0.92, 46.85], [1.46, 0.94, 46.17], [4.91, 0.95, 45.01], [1.64, 2.45, 44.82], [3.43, 2.44, 44.91], [6.06, 2.45, 44.93], [1.45, 0.93, 43.67], [4.76, 0.93, 42.97], [1.54, 1.03, 41.71], [4.88, 2.48, 41.71], [0.15, 2.43, 41.72], [2.71, 2.46, 41.71], [4.76, 0.93, 40.46], [1.45, 0.93, 39.75], [4.84, 1.03, 38.49], [1.58, 2.48, 38.49], [3.45, 2.43, 38.5], [6.02, 2.46, 38.49], [1.45, 0.93, 37.24], [4.76, 0.93, 36.54], [1.57, 0.97, 35.31], [4.92, 2.5, 35.32], [0.14, 2.43, 35.29], [2.73, 2.45, 35.27], [4.75, 0.91, 34.05], [1.44, 0.91, 33.34], [4.7, 0.9, 32.27], [1.52, 2.27, 32.07], [3.49, 2.39, 31.95], [6.0, 2.41, 31.99], [1.43, 0.93, 30.84], [4.75, 3.99, 49.35], [1.43, 3.99, 47.96], [4.72, 5.53, 48.32], [0.21, 5.5, 48.24], [2.67, 5.5, 48.26], [4.73, 3.96, 46.85], [1.46, 3.98, 46.17], [4.91, 3.99, 45.01], [1.64, 5.49, 44.82], [3.43, 5.48, 44.91], [6.06, 5.49, 44.93], [1.45, 3.97, 43.67], [4.76, 3.97, 42.97], [1.54, 4.07, 41.71], [4.88, 5.52, 41.71], [0.15, 5.47, 41.72], [2.71, 5.5, 41.71], [4.76, 3.97, 40.46], [1.45, 3.97, 39.75], [4.84, 4.07, 38.49], [1.58, 5.52, 38.49], [3.45, 5.47, 38.5], [6.02, 5.5, 38.49], [1.45, 3.97, 37.24], [4.76, 3.97, 36.54], [1.58, 4.0, 35.23], [4.93, 5.45, 35.32], [0.13, 5.48, 35.29], [2.73, 5.5, 35.27], [4.78, 3.96, 34.02], [1.43, 3.96, 33.33], [4.91, 3.95, 32.06], [1.5, 5.61, 32.19], [3.46, 5.53, 32.06], [5.99, 5.5, 32.04], [1.4, 3.96, 30.85]], "relaxed_positions_A": [[6.62, 6.39, 7.68], [5.04, 5.09, 6.66], [1.57, 5.09, 6.65], [6.61, 3.59, 7.7], [3.31, 5.82, 8.03], [1.78, 2.26, 8.29], [4.83, 2.26, 8.29], [5.06, 0.11, 9.01], [1.55, 0.11, 9.0], [4.91, 6.94, 9.39], [1.7, 6.94, 9.39], [3.31, 3.32, 9.74], [6.61, 5.56, 10.28], [1.55, 4.03, 11.16], [5.07, 4.03, 11.16], [6.61, 2.31, 11.17], [3.31, 6.83, 11.16], [5.11, 0.57, 11.24], [1.5, 0.57, 11.24], [0.0, 8.16, 12.21], [3.31, 1.25, 12.49], [1.79, 6.84, 12.93], [4.82, 6.84, 12.93], [4.96, 4.56, 13.46], [1.65, 4.56, 13.46], [4.82, 2.27, 13.98], [1.79, 2.27, 13.98], [3.31, 7.87, 14.42], [0.0, 0.96, 14.7], [1.52, 8.6, 15.73], [5.1, 8.6, 15.73], [0.0, 6.84, 15.74], [3.31, 2.28, 15.74], [5.1, 5.08, 15.74], [1.52, 5.08, 15.74], [0.0, 3.6, 16.77], [3.31, 5.81, 17.05], [1.79, 2.28, 17.49], [4.82, 2.28, 17.49], [4.96, 0.0, 18.01], [1.65, 0.0, 18.01], [4.82, 6.83, 18.54], [1.79, 6.83, 18.54], [3.31, 3.31, 18.98], [0.0, 5.52, 19.26], [1.52, 4.04, 20.29], [5.1, 4.04, 20.29], [0.0, 2.28, 20.29], [3.31, 6.84, 20.29], [5.1, 0.52, 20.3], [1.52, 0.52, 20.3], [0.0, 8.16, 21.33], [3.31, 1.25, 21.61], [1.79, 6.84, 22.05], [4.82, 6.84, 22.05], [4.96, 4.56, 22.57], [1.65, 4.56, 22.57], [4.82, 2.27, 23.09], [1.79, 2.27, 23.09], [3.31, 7.87, 23.54], [6.61, 0.94, 23.78], [1.5, 8.57, 24.78], [5.11, 8.58, 24.79], [6.61, 6.81, 24.85], [3.31, 2.27, 24.88], [5.08, 5.07, 24.87], [1.52, 5.06, 24.85], [6.61, 3.6, 25.91], [3.29, 5.86, 26.13], [1.74, 2.19, 26.63], [4.88, 2.21, 26.64], [5.02, 9.08, 27.03], [1.56, 9.06, 27.02], [4.85, 6.88, 27.69], [1.66, 6.82, 27.61], [3.3, 3.05, 28.13], [6.54, 5.44, 28.41], [1.63, 4.19, 29.29], [4.87, 4.15, 29.56], [3.24, 5.81, 28.96], [4.74, 7.03, 49.38], [1.42, 7.03, 47.99], [4.72, 8.58, 48.35], [0.2, 8.54, 48.28], [2.66, 8.54, 48.3], [4.73, 7.0, 46.88], [1.45, 7.02, 46.2], [4.9, 7.03, 45.04], [1.63, 8.53, 44.85], [3.42, 8.53, 44.94], [6.05, 8.53, 44.97], [1.44, 7.01, 43.7], [4.75, 7.01, 43.0], [1.53, 7.11, 41.74], [4.87, 8.56, 41.74], [0.14, 8.51, 41.75], [2.7, 8.55, 41.74], [4.75, 7.01, 40.49], [1.44, 7.01, 39.78], [4.83, 7.11, 38.52], [1.57, 8.56, 38.53], [3.44, 8.51, 38.53], [6.01, 8.55, 38.52], [1.44, 7.01, 37.28], [4.75, 7.01, 36.57], [1.57, 7.06, 35.33], [4.91, 8.53, 35.46], [0.14, 8.54, 35.35], [2.72, 8.54, 35.33], [4.75, 7.04, 34.07], [1.41, 7.06, 33.39], [4.7, 6.98, 32.28], [1.35, 8.51, 31.88], [3.49, 8.53, 31.97], [5.98, 8.54, 31.95], [1.4, 6.97, 30.92], [4.74, 0.95, 49.38], [1.42, 0.95, 47.99], [4.72, 2.5, 48.35], [0.2, 2.46, 48.28], [2.66, 2.47, 48.3], [4.73, 0.92, 46.88], [1.45, 0.94, 46.2], [4.9, 0.95, 45.04], [1.63, 2.45, 44.85], [3.42, 2.45, 44.94], [6.05, 2.46, 44.97], [1.44, 0.93, 43.7], [4.75, 0.93, 43.0], [1.53, 1.03, 41.74], [4.87, 2.48, 41.74], [0.14, 2.43, 41.75], [2.7, 2.47, 41.74], [4.75, 0.93, 40.49], [1.44, 0.93, 39.78], [4.83, 1.03, 38.52], [1.57, 2.48, 38.53], [3.44, 2.43, 38.53], [6.01, 2.47, 38.52], [1.44, 0.93, 37.28], [4.75, 0.93, 36.57], [1.54, 0.97, 35.31], [4.89, 2.51, 35.33], [0.13, 2.44, 35.31], [2.72, 2.45, 35.31], [4.74, 0.91, 34.06], [1.44, 0.92, 33.36], [4.69, 0.89, 32.28], [1.51, 2.29, 32.06], [3.49, 2.41, 31.98], [6.0, 2.41, 32.02], [1.43, 0.94, 30.86], [4.74, 3.99, 49.38], [1.42, 3.99, 47.99], [4.72, 5.54, 48.35], [0.2, 5.5, 48.28], [2.66, 5.5, 48.3], [4.73, 3.96, 46.88], [1.45, 3.98, 46.2], [4.9, 3.99, 45.04], [1.63, 5.49, 44.85], [3.42, 5.49, 44.94], [6.05, 5.5, 44.97], [1.44, 3.97, 43.7], [4.75, 3.97, 43.0], [1.53, 4.07, 41.74], [4.87, 5.52, 41.74], [0.14, 5.47, 41.75], [2.7, 5.51, 41.74], [4.75, 3.97, 40.49], [1.44, 3.97, 39.78], [4.83, 4.07, 38.52], [1.57, 5.52, 38.53], [3.44, 5.47, 38.53], [6.01, 5.51, 38.52], [1.44, 3.97, 37.28], [4.75, 3.97, 36.57], [1.54, 4.0, 35.24], [4.9, 5.45, 35.32], [0.13, 5.49, 35.31], [2.71, 5.51, 35.3], [4.76, 3.96, 34.04], [1.42, 3.97, 33.36], [4.9, 3.92, 32.04], [1.5, 5.62, 32.2], [3.44, 5.55, 32.09], [5.98, 5.52, 32.06], [1.42, 3.97, 30.89]], "largest_force_eV_per_A": 0.053}, "notes_on_the_results": {"warnings": ["PdS's bare levels, and so the dipole, are those of its partly filled plane, and may be far from a real surface's. So may the line-up, where the crystals hardly bond.", "The slab of TiO₂ carries a field, by which its levels are put 0.24 eV lower at the interface than in its middle. The values are less sure for that.", "The joined cell has next to no gap in r²SCAN, so the offsets depend on how the states there are filled."]}, "run_times": ["structure search with the learned potential PET-MAD and D3 (188 atoms): 347 s on 16 vCPUs (Intel Xeon).", "r²SCAN+rVV10 potentials and edges of a bulk crystal in our DFT code, 2 runs (6 to 16 atoms): 4 to 8 s each on 16 vCPUs (AMD EPYC, Intel Xeon).", "HSE06 band edges of a bulk crystal in our DFT code, 2 runs (6 to 16 atoms): 6 to 10 s each on 16 vCPUs (AMD EPYC).", "r²SCAN+rVV10 relaxation of a slab in our DFT code, 3 runs (80 to 188 atoms): 76 to 986 s each on 16 vCPUs (AMD EPYC).", "r²SCAN+rVV10 single point of a slab in our DFT code, 3 runs (80 to 188 atoms): 37 to 288 s each on 16 vCPUs (AMD EPYC)."]}